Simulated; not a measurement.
{"formula": "TaNb12Pd3", "space_group": "Pmmm", "property": "orbital make-up of the electronic states", "method": {"name": "r²SCAN, with Löwdin's projections of the states", "program": "our DFT code", "known_error": "In our tests on 61 crystals, our DFT code and VASP agreed within 0.05 eV on a centre and 1 point on a share nine times in ten, but another choice of orbitals often changes a share by 10 to 60% of itself, and typically moves a centre by 0.1 eV, or by 0.3 for an early metal's d and 0.7 for a metal's p."}, "notes": ["Our DFT code projects the states on free atoms' orbitals, made orthogonal by Löwdin's method, and our own script averages over energy, so counts and shares are approximate.", "A shell's centre is the mean energy of the middle 80% of its filled states, over all its element's atoms, and its marks are the means around their 10% and 90% points. Its count includes its share of the bonds, so a formally empty shell has one too.", "Energies are from the Fermi level, and states are counted down to −12 eV, or −17 for Ta 5d and Nb 4d. A shell may have gaps between its marks, so its centre is a mean and needn't be a level. Weight in a distant band can pull a mark far out, and the centre too.", "Densities of states are of both spins, and are converged to about 5%, except beside narrow peaks and in dips. Those at the Fermi level are averaged over about 0.1 eV, so beside a steep edge they take in its tail.", "The rest of the states lies in shells that aren't named, such as most elements' outer s, or in no orbital, as between the atoms. Most metals' empty p shells aren't projected on, so their neighbours' counts and shares take in part of that weight.", "These states are calculated without spin–orbit coupling, which would split Ta 5d."], "structure": {"cell": {"a": 5.205, "b": 5.197, "c": 10.411}, "sites": [["Ta", "1a", 0, 0, 0], ["Nb", "2o", 0.5, 0.2498, 0], ["Nb", "2p", 0.5, 0.2511, 0.5], ["Nb", "2r", 0, 0.5, 0.1302], ["Nb", "2r", 0, 0.5, 0.3794], ["Nb", "4w", 0.2486, 0, 0.2501], ["Pd", "1c", 0, 0, 0.5], ["Pd", "2t", 0.5, 0.5, 0.2526]], "relaxed_in": "r²SCAN", "starting_structure": "a guess, made by putting other elements into another crystal's structure, and relaxing or resizing it with learned potentials"}, "values": {"filled_shells": {"Ta 5d": {"electrons_per_atom": 3.9, "centre_eV": -1.9, "lower_mark_eV": -3.4, "upper_mark_eV": -0.4}, "Nb 4d": {"electrons_per_atom": 4.2, "centre_eV": -2.01, "lower_mark_eV": -4.3, "upper_mark_eV": -0.5}, "Pd 4d": {"electrons_per_atom": 9.0, "centre_eV": -3.95, "lower_mark_eV": -4.6, "upper_mark_eV": -2.1}}, "states_at_the_fermi_level_per_eV_per_atom": 1.05, "mean_states_per_eV_per_atom_in_ranges_from_the_fermi_level": {"−1.5 to 0 eV": 1.06, "−0.3 to 0 eV": 0.97, "0 to 0.3 eV": 1.01, "0 to 1.5 eV": 0.82}, "shares_at_the_fermi_level_percent": {"Nb 4d": 78, "Pd 4d": 8, "Ta 5d": 5, "the rest": 9}, "states_at_the_fermi_level_per_eV_per_atom_of_its_element": {"Ta 5d": 0.85, "Nb 4d": 1.09, "Pd 4d": 0.44}}, "ground_state": {"method": "r²SCAN", "program": "our DFT code", "energy_above_hull_meV_per_atom": 23, "magnetic_order": "none"}, "notes_on_the_results": {"notes": ["Within 1.5 eV of the Fermi level the density of states, per eV and atom and averaged over about 0.1 eV, is highest (1.28) at the lower end of that range. Within 1.5 eV of the Fermi level it is lowest (0.55) at +1.35 eV."]}, "run_times": {"this_property": ["Our DFT code, r²SCAN single point with density of states (16 atoms, 196 k-points, 1,183-point k-mesh for the density of states): 61 s on 16 vCPUs (Intel Xeon)."]}}